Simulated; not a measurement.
{"property": "nucleation of a metal on a surface: a small cluster, flat against heaped", "metal": "Sb", "atoms": 3, "substrate": "bare monoclinic HfO₂(-111)", "series": ["Sb clusters on bare monoclinic HfO₂(-111), by the number of atoms", "Clusters of 3 atoms on bare monoclinic HfO₂(-111), by the metal", "Clusters of 3 Sb atoms, by the substrate"], "slab": "The slab was cut from the bulk crystal, with 3 trilayers, of which the lowest is held. Its back is bare and relaxed. Its cell has 108 atoms.", "method": "Plane-wave PAW DFT, with a dipole correction, a 2×2 k-mesh and 0.03 eV of Gaussian smearing, from which the energies are extrapolated to none. r²SCAN+rVV10 (cutoff 570 eV) chose the structures. PBEsol (510 eV) and rev-vdW-DF2 (510 eV) relaxed those again wherever they give a value, with no wider search. All are on r²SCAN+rVV10's lattice. In the DFT code each final energy had a search for lower electronic states with collinear spins, which doesn't try every magnetic order. There is no spin–orbit, zero-point or thermal term, and no vibrations were calculated. The free atom is in each method's lowest state, which needn't be the real atom's.", "search": "The learned potentials PET-MAD-S v1.6.0 and PET-OMat-S v1.0.0 (with D3) and a third one relaxed 370 random, grown and altered starts, and any that split or came within 4.3 Å of its periodic image was dropped. r²SCAN+rVV10 at 450 eV on a 1×1 k-mesh shifted off Γ began to relax 19 of their low structures, and went on with 8, of which 3 had the full settings. A potential also chose some of the relaxations' steps, but every structure here ends on DFT's own forces (at most 0.06 eV/Å, or 0.08 in the other relaxed methods). In PBEsol the lone adatom is a lower one, at another site or spin than the one that is printed, from a separate search for its diffusion in the same cell. The clusters had no such search, so that is left out of the agreement on the binding's sign.", "definitions": "A cluster is heaped if an atom sits on top of others, or stands over 1.2 Å above one and clearly further from the slab, so an upright one counts. Any other is called flat, and can be tilted, puckered or even three-dimensional. Either may be a saddle. One under which a bond of the slab has parted counts apart, as reacted. Reactions, alloying and defects weren't searched for. But for their difference, the energies are of the lower of flat and heaped, and a positive binding is a gain.", "known_errors": "This method missed our own marks against measurements. In r²SCAN+rVV10, dimers' binding on metals had a median error of 47% (0.09 eV; always guessing the measured median gives 34%), too strong in 6 of 14, with the right sign in 10 of 11 changes over 0.1 eV. Lone atoms' binding, nearly all on metals, had a median error of 26% (0.53 eV; always guessing the measured median gives 15%), too strong in 21 of 26, with the right sign in 48 of 62 changes over 0.1 eV. Whether the flat cluster of six is the lower gave the observed wetting in 50 of 59 pairs, and wrongly said 'wets' in 9 and 'does not wet' in 0, while guessing that metals alone are wetted gets 50. No nitride, silica or passivated face was among these. A search of twice the effort from another seed, on 25 random pairs of this sort, ended over 0.1 eV lower for 8 of 129 structures and as much higher for 1 (by at most 1.2 eV, or 11% of that one's binding against free atoms). It found 6 forms that the first hadn't, and missed 3. With a denser mesh (and a metal one layer thicker) or a wider sheet, the binding per atom of 12 clusters of four against free atoms moved by at most 0.09 eV (2%). Heaped less flat moved by at most 0.11 eV (10% of its mean size), but for one case whose new search missed the lowest heap, by 2.0 eV.", "energies_eV": {"heaped less flat, for the whole cluster (positive if flat is lower)": {"r²SCAN+rVV10": 1.09, "PBEsol": 0.98, "rev-vdW-DF2": 1.0}, "binding per atom, against lone adatoms": {"r²SCAN+rVV10": 1.21, "PBEsol": 1.26, "rev-vdW-DF2": 1.25}, "binding of the last atom, against a lone adatom": {"r²SCAN+rVV10": 1.78, "PBEsol": 1.82, "rev-vdW-DF2": 1.75}, "binding per atom, against free atoms": {"r²SCAN+rVV10": 2.43, "PBEsol": 2.6, "rev-vdW-DF2": 2.5}}, "agreement_on_the_sign": {"heaped less flat, for the whole cluster (positive if flat is lower)": "all 3 methods agree", "binding per atom, against lone adatoms": "all 2 methods agree"}, "changes_of_form": ["Of the heaped structures that r²SCAN+rVV10 followed, 6 became flat. So the one that is given may be barely stable, or a saddle."], "structures_in_r²SCAN+rVV10": {"surface_cell_ang": [[11.87, 0.0], [-4.94, 11.03]], "flat": {"shape": "planar", "raised_atoms": 0, "distances_between_neighbours_ang": [2.75, 2.81, 2.82], "each_atom's_nearest_in_the_slab_ang": ["Hf 3.22", "O 2.06", "Hf 3.26"], "heights_over_the_clean_slab's_highest_atom_but_H_ang": [1.73, 1.98, 2.09], "largest_move_of_a_slab_atom_but_H_ang": 0.27, "bader_charge_e": 0.12, "atoms'_Hirshfeld_moments_muB": [0.3, 0.0, 0.4], "moment_of_the_cell_muB": 1.0, "highest_filled_and_lowest_empty_level_on_the_mesh_from_the_vacuum_eV": [-5.06, -4.11], "binding_within_the_cluster_lifted_off_and_frozen_eV": 5.12, "binding_of_that_frozen_cluster_to_the_slab_eV": 2.17, "distance_to_its_periodic_image_ang": 9.2, "atoms_from_its_middle_ang": ["Sb 1.16 -1.09 -0.20", "Sb 0.34 1.60 0.05", "Sb -1.50 -0.52 0.15"], "nearest_slab_atoms_ang": ["O 0.11 2.23 -1.90", "Hf 1.12 -1.95 -3.30", "Hf -2.03 -0.75 -3.05", "O 3.09 -2.43 -2.59"]}, "heaped": {"shape": "planar", "raised_atoms": 1, "distances_between_neighbours_ang": [2.76, 2.76, 2.78], "each_atom's_nearest_in_the_slab_ang": ["O 3.43", "O 2.25", "Hf 3.29"], "heights_over_the_clean_slab's_highest_atom_but_H_ang": [2.9, 1.58, 2.39], "largest_move_of_a_slab_atom_but_H_ang": 0.13, "bader_charge_e": 0.09, "atoms'_Hirshfeld_moments_muB": [0.6, 0.0, 0.3], "moment_of_the_cell_muB": 1.0, "highest_filled_and_lowest_empty_level_on_the_mesh_from_the_vacuum_eV": [-4.75, -3.67], "binding_within_the_cluster_lifted_off_and_frozen_eV": 5.13, "binding_of_that_frozen_cluster_to_the_slab_eV": 1.08, "distance_to_its_periodic_image_ang": 9.4, "atoms_from_its_middle_ang": ["Sb 1.19 -0.88 0.61", "Sb -1.22 -0.72 -0.71", "Sb 0.03 1.60 0.10"], "nearest_slab_atoms_ang": ["O -0.39 -0.62 -2.79", "Hf -2.32 -0.12 -3.73", "Hf 0.83 1.43 -3.09", "O -0.35 3.32 -2.77"]}}, "lone_adatom": {"binding_against_the_free_atom_eV": {"r²SCAN+rVV10": 1.22, "PBEsol": 1.34, "rev-vdW-DF2": 1.24}, "in_r²SCAN+rVV10": {"each_atom's_nearest_in_the_slab_ang": ["O 2.10"], "heights_over_the_clean_slab's_highest_atom_but_H_ang": [1.32], "largest_move_of_a_slab_atom_but_H_ang": 0.4, "bader_charge_e": 0.13, "atoms'_Hirshfeld_moments_muB": [0.8], "moment_of_the_cell_muB": 1.0, "highest_filled_and_lowest_empty_level_on_the_mesh_from_the_vacuum_eV": [-4.77, -3.57]}}, "free_atom's_unpaired_electrons": {"r²SCAN+rVV10": 3.0, "PBEsol": 3.0, "rev-vdW-DF2": 3.0, "HSE06+D3(BJ)": 3.0}, "clean_slab_in_r²SCAN+rVV10": {"band_edges_from_the_vacuum_on_a_2x2_mesh_through_Gamma_eV": [-6.84, -2.35]}, "other_runs": "Those of the lone adatom, the clean slab and the other references are in this pair's record of two atoms, and each smaller cluster's in its own.", "run_times": ["relaxations with a learned potential, and not DFT, 4 runs (111 atoms): 1 to 15 s each on one shared H100.", "search for a cluster's structures on the learned potential PET-MAD-S v1.6.0 (111 atoms): 543 s on 8 vCPUs (Intel Xeon).", "search for a cluster's structures on the learned potential PET-OMat-S v1.0.0 (111 atoms): 419 s on 8 vCPUs (Intel Xeon).", "r²SCAN+rVV10 points of a first look at a cluster, in the DFT code, 6 runs (111 atoms): 122 to 712 s each on 8 vCPUs (AMD EPYC, Intel Xeon).", "r²SCAN+rVV10 points of a first look at a cluster (first steps chosen on PET-MAD-S v1.6.0, corrected to them), in the DFT code, 5 runs (111 atoms): 268 to 1,122 s each on 8 vCPUs (Intel Xeon).", "r²SCAN+rVV10 points of a first look at a cluster (first steps chosen on PET-OMat-S v1.0.0, corrected to them), in the DFT code, 8 runs (111 atoms): 286 to 1,053 s each on 8 vCPUs (Intel Xeon).", "r²SCAN+rVV10 points that relax a cluster, in the DFT code, 5 runs (111 atoms): 93 to 691 s each on 8 vCPUs (AMD EPYC, Intel Xeon).", "r²SCAN+rVV10 points that relax a cluster (first steps chosen on PET-MAD-S v1.6.0, corrected to them), in the DFT code, 2 runs (111 atoms): 1,222 to 1,677 s each on 8 vCPUs (AMD EPYC, Intel Xeon).", "r²SCAN+rVV10 points that relax a cluster (first steps chosen on PET-OMat-S v1.0.0, corrected to them), in the DFT code (111 atoms): 2,094 s on 8 vCPUs (Intel Xeon).", "r²SCAN+rVV10 points that relax a cluster, with the search for lower states (first steps chosen on PET-OMat-S v1.0.0, corrected to them), in the DFT code (111 atoms): 584 s on 16 vCPUs (AMD EPYC).", "r²SCAN+rVV10 points that relax a cluster, with the search for lower states, in the DFT code, 3 runs (111 atoms): 1,350 to 6,533 s each on 16 vCPUs (AMD EPYC 9755, Intel Xeon).", "PBEsol points that relax a cluster, with the search for lower states (first steps chosen on PET-OMat-S v1.0.0, corrected to them), in the DFT code (111 atoms): 787 s on 16 vCPUs (Intel Xeon).", "rev-vdW-DF2 points that relax a cluster, with the search for lower states (first steps chosen on PET-OMat-S v1.0.0, corrected to them), in the DFT code (111 atoms): 385 s on 16 vCPUs (AMD EPYC).", "r²SCAN+rVV10 single points of a cluster lifted off its slab, with the search for lower states, in the DFT code, 2 runs (3 atoms): 76 to 81 s each on 8 vCPUs (AMD EPYC 9755).", "PBEsol points that relax a cluster, with the search for lower states, in the DFT code (111 atoms): 1,371 s on 16 vCPUs (Intel Xeon Platinum 8175M).", "rev-vdW-DF2 points that relax a cluster, with the search for lower states, in the DFT code (111 atoms): 532 s on 16 vCPUs (AMD EPYC)."]}